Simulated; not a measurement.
{"material": "amorphous Si₈₀La₁₀Mg₁₀ oxide", "family": "silicate, aluminate and oxynitride glasses", "design": {"Al": 0, "Mg": 10, "Sr": 0, "La": 10, "Y": 0, "Sc": 0, "Ta": 0, "Ti": 0, "nitrogen": 0}, "nominal_atomic_percent": {"Si": 28.07, "La": 3.51, "Mg": 3.51, "O": 64.91}, "method": "One small cell of this glass, which a learned potential quenched from the melt. r²SCAN in the DFT code relaxed the atoms without spin, in a cell whose volume the potential had set, and HSE06 was run on the result. A gap lies between a cell's highest filled and lowest empty levels at Γ, so tail and defect states count. The formation energy is from the elements' crystals and O₂ and N₂ molecules, with no correction. The quench is many orders of magnitude faster than any real melt's, and the glass has no hydrogen or pores, so a deposited film may be denser or lighter. This composition may crystallise or unmix when it is really melted.", "check_against_measurements": "None of these values has been checked against measurements.", "atoms_in_the_cell": {"La": 2, "Mg": 3, "O": 52, "Si": 23}, "shows_crystalline_order": false, "formation_energy_ev_per_atom": -2.955, "r2scan_gap_ev": 4.319, "hse06_gap_ev": 5.928, "relaxation": {"converged": true, "steps": 6, "energy_change_ev": -0.077, "largest_force_left_ev_per_angstrom": 0.034}, "structure_from_the_learned_potential": {"cubic_cell_side_angstrom": 10.588, "positions_angstrom": {"La": [[8.03, 4.252, 6.205], [0.35, 1.797, 5.399]], "Mg": [[5.477, 5.786, 8.188], [4.784, 7.219, 5.85], [7.057, 10.524, 5.114]], "O": [[5.661, 9.868, 7.984], [0.126, 2.094, 9.83], [4.991, 4.473, 2.265], [8.146, 7.577, 2.013], [6.919, 4.426, 4.278], [6.658, 6.509, 6.651], [6.585, 4.229, 8.469], [2.403, 10.216, 5.317], [7.459, 10.048, 2.536], [3.48, 9.647, 9.51], [3.786, 8.381, 4.202], [4.944, 7.439, 8.917], [9.279, 6.715, 6.638], [3.016, 6.929, 2.087], [0.849, 6.438, 8.254], [1.798, 0.042, 7.763], [1.994, 2.094, 3.924], [6.193, 3.095, 0.461], [6.88, 8.945, 0.167], [9.498, 0.873, 1.293], [5.129, 10.553, 4.732], [3.875, 2.254, 1.791], [8.001, 7.882, 8.495], [9.992, 9.34, 2.564], [4.062, 5.627, 6.736], [1.886, 4.103, 8.793], [1.108, 10.432, 10.349], [1.429, 5.138, 3.112], [3.535, 8.631, 7.074], [10.204, 4.009, 4.838], [8.305, 2.732, 9.684], [2.919, 1.655, 9.46], [4.505, 3.789, 4.904], [1.563, 5.647, 0.282], [9.758, 2.973, 7.419], [10.059, 4.624, 9.515], [7.673, 8.823, 5.886], [3.974, 3.891, 10.256], [5.484, 8.122, 2.202], [2.059, 4.07, 5.655], [3.808, 3.162, 7.485], [8.068, 10.424, 8.953], [4.919, 6.251, 4.0], [0.249, 7.083, 1.842], [3.15, 0.013, 2.844], [6.055, 1.622, 8.955], [1.387, 1.667, 1.509], [0.821, 8.507, 6.687], [9.129, 0.83, 4.06], [9.45, 8.602, 0.004], [7.284, 1.085, 6.681], [0.917, 6.303, 5.449]], "Si": [[4.272, 7.394, 2.987], [5.402, 4.647, 3.833], [4.484, 8.873, 8.485], [3.18, 3.172, 9.005], [0.956, 5.269, 9.405], [6.942, 8.668, 1.762], [8.118, 8.972, 9.683], [2.137, 9.434, 6.712], [2.611, 1.549, 2.556], [7.866, 7.608, 6.879], [0.983, 4.871, 4.675], [3.599, 4.183, 6.209], [9.028, 0.069, 2.65], [1.574, 6.166, 1.835], [6.799, 0.467, 8.073], [6.737, 2.986, 9.513], [0.316, 1.093, 0.479], [9.646, 8.103, 1.564], [3.71, 10.058, 4.274], [0.319, 6.962, 6.799], [9.721, 3.084, 9.039], [2.323, 0.17, 9.316], [4.731, 3.402, 1.063]]}}, "structure_relaxed_by_dft": {"cubic_cell_side_angstrom": 10.588, "positions_angstrom": {"La": [[7.996, 4.271, 6.209], [0.329, 1.802, 5.373]], "Mg": [[5.504, 5.803, 8.214], [4.769, 7.222, 5.851], [7.058, 10.517, 5.141]], "O": [[5.686, 9.864, 7.954], [0.133, 2.091, 9.821], [4.96, 4.473, 2.252], [8.142, 7.578, 1.989], [6.907, 4.442, 4.249], [6.677, 6.504, 6.657], [6.557, 4.204, 8.475], [2.408, 10.209, 5.32], [7.451, 10.04, 2.534], [3.508, 9.658, 9.515], [3.776, 8.372, 4.192], [4.963, 7.453, 8.934], [9.287, 6.74, 6.665], [3.021, 6.938, 2.065], [0.872, 6.425, 8.248], [1.808, 0.015, 7.773], [2.004, 2.091, 3.94], [6.2, 3.1, 0.478], [6.864, 8.96, 0.158], [9.49, 0.851, 1.279], [5.135, 10.523, 4.741], [3.867, 2.249, 1.789], [7.963, 7.869, 8.518], [9.987, 9.336, 2.57], [4.078, 5.627, 6.755], [1.872, 4.089, 8.786], [1.119, 10.433, 10.364], [1.444, 5.159, 3.11], [3.557, 8.63, 7.082], [10.226, 4.001, 4.816], [8.308, 2.735, 9.691], [2.896, 1.653, 9.464], [4.502, 3.794, 4.896], [1.576, 5.623, 0.286], [9.746, 2.98, 7.425], [10.061, 4.629, 9.519], [7.682, 8.84, 5.918], [3.981, 3.875, 10.235], [5.492, 8.113, 2.211], [2.069, 4.1, 5.655], [3.796, 3.151, 7.476], [8.075, 10.418, 8.93], [4.9, 6.246, 3.996], [0.246, 7.088, 1.819], [3.146, 0.021, 2.856], [6.068, 1.611, 8.971], [1.367, 1.675, 1.533], [0.838, 8.501, 6.689], [9.112, 0.811, 4.057], [9.435, 8.618, 0.003], [7.286, 1.116, 6.675], [0.9, 6.31, 5.441]], "Si": [[4.271, 7.392, 2.981], [5.389, 4.644, 3.818], [4.516, 8.882, 8.495], [3.171, 3.163, 8.995], [0.954, 5.261, 9.402], [6.938, 8.669, 1.746], [8.105, 8.982, 9.678], [2.164, 9.423, 6.714], [2.607, 1.546, 2.559], [7.862, 7.626, 6.898], [0.989, 4.879, 4.674], [3.609, 4.189, 6.207], [9.016, 0.058, 2.642], [1.577, 6.179, 1.826], [6.808, 0.481, 8.062], [6.738, 2.977, 9.527], [0.308, 1.093, 0.483], [9.639, 8.114, 1.56], [3.716, 10.056, 4.275], [0.324, 6.963, 6.804], [9.719, 3.089, 9.042], [2.328, 0.152, 9.326], [4.726, 3.393, 1.051]]}}, "run_times": ["a learned potential's quench at 7 K/ps in LAMMPS, 4 melts to a run, 4 runs (399 atoms): 3,033 to 3,108 s each on 4 vCPUs (AMD EPYC).", "a learned potential's quench of 6 small cells in LAMMPS (80 atoms): 210 s on 4 vCPUs (AMD EPYC).", "r²SCAN relaxation, 6 runs (80 to 82 atoms): 30 to 78 s each on 16 vCPUs (Intel Xeon).", "r²SCAN single point, 6 runs (80 to 82 atoms): 9 to 14 s each on 16 vCPUs (Intel Xeon).", "HSE06 single point, 6 runs (80 to 82 atoms): 14 to 39 s each on 16 vCPUs (AMD EPYC, Intel Xeon)."]}